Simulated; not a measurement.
{"material": "amorphous Si₇₈Mg₁₄Y₈ oxynitride with 37% N", "family": "silicate, aluminate and oxynitride glasses", "design": {"Al": 0, "Mg": 14, "Sr": 0, "La": 0, "Y": 8, "Sc": 0, "Ta": 0, "Ti": 0, "nitrogen": 37}, "nominal_atomic_percent": {"Si": 30.76, "Mg": 5.52, "Y": 3.15, "O": 38.16, "N": 22.41}, "method": "One small cell of this glass, which a learned potential quenched from the melt. r²SCAN in the DFT code relaxed the atoms without spin, in a cell whose volume the potential had set, and HSE06 was run on the result. A gap lies between a cell's highest filled and lowest empty levels at Γ, so tail and defect states count. The formation energy is from the elements' crystals and O₂ and N₂ molecules, with no correction. The quench is many orders of magnitude faster than any real melt's, and the glass has no hydrogen or pores, so a deposited film may be denser or lighter. This composition may crystallise, unmix or lose nitrogen when it is really melted.", "check_against_measurements": "None of these values has been checked against measurements.", "atoms_in_the_cell": {"Mg": 4, "N": 19, "O": 32, "Si": 26, "Y": 3}, "shows_crystalline_order": false, "formation_energy_ev_per_atom": -2.215, "r2scan_gap_ev": 3.324, "hse06_gap_ev": 4.225, "relaxation": {"converged": true, "steps": 8, "energy_change_ev": -0.134, "largest_force_left_ev_per_angstrom": 0.026}, "structure_from_the_learned_potential": {"cubic_cell_side_angstrom": 10.185, "positions_angstrom": {"Mg": [[2.349, 3.19, 8.118], [6.452, 8.961, 1.099], [9.824, 1.584, 3.536], [1.7, 8.646, 4.73]], "N": [[6.006, 7.908, 6.766], [4.973, 1.126, 3.273], [3.094, 8.975, 3.047], [7.54, 0.393, 1.776], [0.266, 3.485, 3.912], [9.499, 8.952, 0.659], [0.201, 0.054, 7.957], [0.129, 1.39, 1.534], [1.428, 4.352, 6.493], [2.936, 9.408, 8.157], [7.692, 1.927, 4.147], [5.98, 3.194, 6.163], [2.515, 7.269, 6.372], [2.941, 2.594, 1.773], [8.726, 3.87, 6.001], [10.092, 8.379, 5.836], [2.127, 1.623, 9.586], [2.835, 2.585, 4.619], [10.088, 6.532, 0.68]], "O": [[7.448, 7.266, 1.688], [1.035, 0.5, 4.71], [4.398, 7.263, 1.193], [2.38, 5.305, 4.373], [3.574, 6.817, 8.886], [3.555, 0.052, 5.289], [0.867, 7.775, 8.552], [5.771, 5.933, 4.71], [6.823, 3.424, 8.696], [6.042, 7.927, 9.376], [2.302, 1.491, 6.99], [4.013, 4.923, 6.287], [5.712, 5.438, 10.142], [4.229, 3.378, 8.573], [5.471, 1.25, 8.235], [9.925, 5.096, 8.483], [8.045, 1.397, 6.907], [8.245, 4.704, 0.255], [8.431, 8.341, 8.076], [9.732, 7.86, 3.153], [9.786, 5.944, 4.903], [4.497, 9.722, 0.785], [7.323, 5.965, 8.199], [6.17, 2.803, 1.721], [10.1, 2.662, 7.943], [4.822, 3.887, 3.708], [0.772, 3.844, 0.386], [8.558, 1.089, 9.561], [7.711, 7.576, 4.691], [8.052, 4.763, 3.371], [5.463, 8.73, 4.323], [2.082, 8.365, 0.57]], "Si": [[2.305, 1.188, 5.376], [3.427, 8.653, 1.449], [9.204, 4.485, 4.433], [9.026, 0.485, 0.87], [4.852, 6.842, 9.877], [5.557, 2.841, 7.826], [6.19, 7.495, 5.155], [3.855, 2.531, 3.208], [7.022, 7.549, 8.023], [1.418, 2.304, 0.872], [9.302, 7.464, 4.705], [1.85, 0.513, 8.332], [1.656, 3.853, 4.688], [6.719, 1.564, 2.752], [7.614, 2.533, 5.73], [9.992, 4.108, 7.16], [9.034, 7.588, 1.68], [2.567, 5.665, 5.98], [0.603, 7.982, 0.068], [2.565, 7.792, 7.951], [4.321, 9.8, 3.818], [5.165, 4.447, 5.258], [9.878, 4.987, 10.14], [9.908, 8.681, 7.434], [9.195, 1.298, 8.093], [7.067, 4.86, 9.323]], "Y": [[4.838, 9.776, 7.094], [6.389, 5.012, 2.273], [4.41, 1.722, 0.251]]}}, "structure_relaxed_by_dft": {"cubic_cell_side_angstrom": 10.185, "positions_angstrom": {"Mg": [[2.348, 3.189, 8.11], [6.48, 8.963, 1.083], [9.828, 1.589, 3.546], [1.646, 8.698, 4.663]], "N": [[6.023, 7.86, 6.809], [4.987, 1.123, 3.269], [3.108, 8.949, 3.047], [7.525, 0.399, 1.777], [0.252, 3.511, 3.873], [9.505, 8.967, 0.66], [0.212, 0.053, 7.946], [0.121, 1.407, 1.546], [1.416, 4.351, 6.478], [2.973, 9.415, 8.134], [7.704, 1.925, 4.155], [5.991, 3.207, 6.16], [2.541, 7.275, 6.368], [2.958, 2.566, 1.764], [8.737, 3.873, 6.008], [10.072, 8.379, 5.824], [2.136, 1.612, 9.595], [2.812, 2.6, 4.601], [10.101, 6.539, 0.686]], "O": [[7.457, 7.27, 1.699], [1.012, 0.511, 4.713], [4.389, 7.23, 1.197], [2.358, 5.331, 4.369], [3.59, 6.813, 8.881], [3.511, 0.075, 5.26], [0.889, 7.789, 8.547], [5.747, 5.938, 4.724], [6.8, 3.391, 8.732], [6.078, 7.885, 9.412], [2.285, 1.501, 6.982], [3.99, 4.912, 6.29], [5.707, 5.408, 10.141], [4.226, 3.373, 8.564], [5.465, 1.236, 8.162], [9.939, 5.115, 8.479], [8.064, 1.412, 6.908], [8.263, 4.683, 0.26], [8.453, 8.305, 8.087], [9.722, 7.878, 3.157], [9.778, 5.952, 4.886], [4.514, 9.697, 0.792], [7.341, 5.926, 8.209], [6.187, 2.83, 1.754], [10.11, 2.669, 7.965], [4.809, 3.895, 3.713], [0.786, 3.839, 0.37], [8.569, 1.089, 9.555], [7.68, 7.589, 4.669], [8.016, 4.754, 3.399], [5.414, 8.771, 4.478], [2.088, 8.388, 0.559]], "Si": [[2.275, 1.209, 5.367], [3.434, 8.641, 1.446], [9.201, 4.494, 4.431], [9.023, 0.509, 0.887], [4.86, 6.821, 9.883], [5.548, 2.836, 7.813], [6.186, 7.484, 5.191], [3.853, 2.523, 3.208], [7.044, 7.511, 8.056], [1.418, 2.296, 0.886], [9.275, 7.465, 4.696], [1.864, 0.513, 8.324], [1.635, 3.871, 4.653], [6.728, 1.574, 2.772], [7.628, 2.537, 5.725], [9.995, 4.105, 7.165], [9.04, 7.601, 1.672], [2.55, 5.667, 5.975], [0.601, 7.993, 0.065], [2.59, 7.8, 7.943], [4.308, 9.812, 3.82], [5.143, 4.445, 5.265], [9.898, 4.987, 10.142], [9.911, 8.682, 7.419], [9.205, 1.307, 8.094], [7.075, 4.826, 9.345]], "Y": [[4.855, 9.768, 6.987], [6.371, 5.015, 2.3], [4.423, 1.711, 0.245]]}}, "run_times": ["a learned potential's quench at 7 K/ps in LAMMPS, 4 melts to a run, 4 runs (398 to 401 atoms): 3,577 to 3,680 s each on 4 vCPUs (AMD EPYC, Intel Xeon).", "a learned potential's quench of 6 small cells in LAMMPS (81 atoms): 284 s on 4 vCPUs (AMD EPYC).", "r²SCAN relaxation, 6 runs (76 to 84 atoms): 20 to 64 s each on 16 vCPUs (AMD EPYC, Intel Xeon).", "r²SCAN single point, 6 runs (76 to 84 atoms): 5 to 21 s each on 16 vCPUs (AMD EPYC, Intel Xeon).", "HSE06 single point, 6 runs (76 to 84 atoms): 13 to 29 s each on 16 vCPUs (AMD EPYC, Intel Xeon)."]}